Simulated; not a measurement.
{"series": "Ordered monolayers: R = biphenyl-4-yl; bare Ir(111); 4.49 molecules per nm²", "what_changes": "the head", "about": "These values are gathered from the members' own records, and the series may have further members that aren't given here. A pair of members is compared in the methods that have both. The methods disagree on it if two put it in opposite orders, each by more than any stated margin, and it's otherwise too close to tell if one is within that margin. Signs are counted likewise. A percentage is null where the mean size is within the margin. Agreement between methods doesn't show that they're right.", "quantities": [{"quantity": "the energy of the equation, per molecule, in eV"}, {"quantity": "the change of work function, in eV", "methods_and_checks": ["Plane-wave PAW DFT in VASP 6.6.1, at 0 K with no vibrations. rev-vdW-DF2 relaxed the structures, and r²SCAN+rVV10, optB88-vdW and BEEF-vdW are single points on those. These calculations missed our marks against measured monolayers, as their changes of work function are off by 69 to 87%, mostly too negative, and their energies are unchecked. A second, harder search of 55 random layers found a packing over 0.1 eV lower for 3 of them, by up to 0.3 eV (16%). It moved their changes of work function, which depend strongly on the packing, by about 0.14 eV (12%) on average, and by up to 1.6 eV."], "members": [{"member": "R–COOH → RCOO* + ½ H₂", "rev-vdW-DF2": -2.47, "r²SCAN+rVV10": -2.48, "optB88-vdW": -2.42, "BEEF-vdW": -2.31}, {"member": "R–PO(OH)₂ → RPO₃H* + ½ H₂", "rev-vdW-DF2": -2.78, "r²SCAN+rVV10": -2.79, "optB88-vdW": -2.73, "BEEF-vdW": -2.6}, {"member": "R–SH → RS* + ½ H₂", "rev-vdW-DF2": -2.19, "r²SCAN+rVV10": -2.18, "optB88-vdW": -2.13, "BEEF-vdW": -2.01}], "agreement": {"margin": 0.3, "all methods": {"on_each_member's_sign": {"agree": 3, "disagree": 0}, "on_each_pair's_order": {"agree": 1, "disagree": 0, "too_close_to_tell": 2}}, "r²SCAN+rVV10 against rev-vdW-DF2": {"on_each_member's_sign": {"agree": 3, "disagree": 0}, "on_each_pair's_order": {"agree": 2, "disagree": 0, "too_close_to_tell": 1}, "mean_difference": -0.00333, "mean_absolute_difference_as_percent_of_the_mean_size": 0.4, "mean_absolute_difference_in_changes_between_members_as_percent_of_their_mean_size": 3.4}, "optB88-vdW against rev-vdW-DF2": {"on_each_member's_sign": {"agree": 3, "disagree": 0}, "on_each_pair's_order": {"agree": 2, "disagree": 0, "too_close_to_tell": 1}, "mean_difference": 0.0533, "mean_absolute_difference_as_percent_of_the_mean_size": 2.2, "mean_absolute_difference_in_changes_between_members_as_percent_of_their_mean_size": 1.7}, "BEEF-vdW against rev-vdW-DF2": {"on_each_member's_sign": {"agree": 3, "disagree": 0}, "on_each_pair's_order": {"agree": 1, "disagree": 0, "too_close_to_tell": 2}, "mean_difference": 0.173, "mean_absolute_difference_as_percent_of_the_mean_size": 7.0, "mean_absolute_difference_in_changes_between_members_as_percent_of_their_mean_size": 3.4}}}]}